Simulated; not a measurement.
{"formula": "Zr2Ni5Ir", "space_group": "Pbam", "property": "orbital make-up of the electronic states", "method": {"name": "r²SCAN, with Löwdin's projections of the states", "program": "our DFT code", "known_error": "In our tests on 61 crystals, our DFT code and VASP agreed within 0.05 eV on a centre and 1 point on a share nine times in ten, but another choice of orbitals often changes a share by 10 to 60% of itself, and typically moves a centre by 0.1 eV, or by 0.3 for an early metal's d and 0.7 for a metal's p."}, "notes": ["Our DFT code projects the states on free atoms' orbitals, made orthogonal by Löwdin's method, and our own script averages over energy, so counts and shares are approximate.", "A shell's centre is the mean energy of the middle 80% of its filled states, over all its element's atoms, and its marks are the means around their 10% and 90% points. Its count includes its share of the bonds, so a formally empty shell has one too.", "Energies are from the Fermi level, and states are counted down to −12 eV, or −17 for Zr 4d. A shell may have gaps between its marks, so its centre is a mean and needn't be a level. Weight in a distant band can pull a mark far out, and the centre too.", "Densities of states are of both spins, and are converged to about 5%, except beside narrow peaks and in dips. Those at the Fermi level are averaged over about 0.1 eV, so beside a steep edge they take in its tail.", "The rest of the states lies in shells that aren't named, such as most elements' outer s, or in no orbital, as between the atoms. Most metals' empty p shells aren't projected on, so their neighbours' counts and shares take in part of that weight.", "These states are calculated without spin–orbit coupling, which would split Ir 5d."], "values": {"filled_shells": {"Zr 4d": {"electrons_per_atom": 3.2, "centre_eV": -3.1, "lower_mark_eV": -5.0, "upper_mark_eV": -1.0}, "Ni 3d": {"electrons_per_atom": 8.8, "centre_eV": -1.84, "lower_mark_eV": -3.4, "upper_mark_eV": -0.7}, "Ir 5d": {"electrons_per_atom": 8.1, "centre_eV": -3.1, "lower_mark_eV": -4.9, "upper_mark_eV": -0.8}}, "states_at_the_fermi_level_per_eV_per_atom": 0.5, "mean_states_per_eV_per_atom_in_ranges_from_the_fermi_level": {"−1.5 to 0 eV": 1.69, "−0.3 to 0 eV": 0.92, "0 to 0.3 eV": 0.27, "0 to 1.5 eV": 0.49}, "shares_at_the_fermi_level_percent": {"Ni 3d": 69, "Ir 5d": 15, "Zr 4d": 7, "the rest": 10}, "states_at_the_fermi_level_per_eV_per_atom_of_its_element": {"Zr 4d": 0.14, "Ni 3d": 0.55, "Ir 5d": 0.6}}, "structure": {"cell": {"a": 5.326, "b": 10.64, "c": 3.764}, "sites": [["Zr", "4g", 0.2541, 0.3733, 0], ["Ni", "2b", 0, 0, 0.5], ["Ni", "4g", 0.2481, 0.1267, 0], ["Ni", "4h", 0, 0.7511, 0.5], ["Ir", "2d", 0, 0.5, 0.5]], "relaxed_in": "r²SCAN", "starting_structure": "a guess, made by putting other elements into a known structure and scaling its cell"}, "ground_state": {"method": "r²SCAN", "program": "our DFT code", "energy_above_hull_meV_per_atom": 13, "magnetic_order": "none"}, "notes_on_the_results": {"notes": ["Within 1.5 eV of the Fermi level the density of states, per eV and atom and averaged over about 0.1 eV, is highest (2.91) at −1.30 eV. Within 1.5 eV of the Fermi level it is lowest (0.036) at +0.80 eV."]}, "run_times": {"this_property": ["Our DFT code, r²SCAN single point with density of states (16 atoms, 280 k-points, 1,638-point k-mesh for the density of states): 1.9 min on 16 vCPUs (Intel Xeon)."]}}